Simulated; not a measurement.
{"material": "Fm-3m TiN(100) on R-3m RbLuSe₂(10-14)", "family": "metals on semiconductors and insulators", "design": {"substrate": "RbLuSe2", "film": "TiN", "fit": 1}, "method": "One abrupt interface between two stoichiometric slabs in vacuum, at 0 K, with the film strained to the substrate. Indices are on the axes of each space group's standard setting. Each crystal was relaxed beforehand in r²SCAN+rVV10 in VASP. The learned potential PET-MAD ranked its faces and endings, and with D3 chose the arrangement, and but for magnetic metals and some other magnets set the film's thinning and inner displacements and each slab's far face, which DFT holds as they are. r²SCAN+rVV10 in our DFT code (PAW, 480 eV, dipole correction) relaxed up to 6 Å on each side of the interface, and the same atoms of each slab alone, for up to three pairs of endings. The values are those of the pair with the highest work of separation less the cost of its two cuts, which is the potential's less what the bare slabs gain in DFT. Band edges are those of the unstrained bulk crystals in HSE06, plus any spin–orbit shift from r²SCAN in VASP, lined up by the atoms' potentials in each slab's middle, and followed to the interface along any field there.", "check_against_measurements": {"summary": "The barriers were compared with published measurements on 249 pairs, whatever face was measured and with a pair's two barriers related by its measured gap, and were 0.45 eV off for electrons and 0.53 for holes (root mean square), with the largest misses on wide gaps. Their differences between two substrates under one metal beat predicting none, though for electrons only narrowly without the gaps of over 5 eV, but those between two metals on one substrate didn't: they were 0.44 eV off against 0.38, though 70% of those measured at 0.2 eV or more had the right sign. The works were compared with those of 62 pairs, mostly from liquid drops on ceramics or glass and then raised by 28% (the median by which the solid metals' calculated surface energies exceed their liquids' measured surface tensions), and were 0.76 J/m² too high on average, most of all on nitrides, SiC and diamond, and their differences were worse than predicting none (1.04 against 0.54 J/m²). The dipole is unchecked. Where two metals' barriers were calculated to differ by 0.65 eV or more, the measured difference was typically a third of that, so a ranking of metals is the calculation's, and may not hold in real contacts. The 25 electron barriers that were calculated at 0.6 eV or less, with 1.5 eV or more for holes, were 0.5 eV too low on average. About a fifth of the library was added after this comparison: most of its magnets, ordered alloys and semimetals, every crystal of over 24 atoms, and those with Pr, Nd or a noble gas. Eleven electron barriers with those metals, seven of them Cr's, were then 0.77 eV off, or 0.43 without Cr on BN, which was 2.2 eV too low. Three more were stopped unfinished.", "properties": {"electron barrier": {"bar": "missed, with an error in a change of substrate of 0.63 eV, against a bar of 0.40 and 1.31 for predicting no change", "least_change_taken_as_resolved": "0.65 eV"}, "hole barrier": {"bar": "missed, with an error in a change of substrate of 0.80 eV, against a bar of 0.40 and 1.71 for predicting no change", "least_change_taken_as_resolved": "0.8 eV"}}, "failed": {"a barrier's change between two metals on one substrate": "an error of 0.44 eV, against a bar of 0.40 and 0.38 for predicting no change", "work of separation": "an error in a change of 1.04 J/m², against a bar of 0.45 and 0.54 for predicting no change"}}, "known_limit": "Against measurements of liquid metals on crystals with a gap, this method's works of separation did worse than predicting no change. They are those of ideal, clean faces, and can be many times the measured ones, above all on diamond, SiC and nitrides. Where our DFT code holds a lanthanide's 4f shell in the core, it uses pslibrary's PAW files with an added f projector. That projector was set by agreement with VASP, so a repeat in VASP isn't wholly independent.", "warnings": ["The 4f electrons of Lu are held in the core, as for a trivalent atom, by pslibrary's PAW files with an added f projector that was set by agreement with VASP.", "Nothing tests how far the two crystals would react in time, or whether this interface could be grown. Other faces, endings or oxygen contents can give very different values."], "substrate": {"formula": "RbLuSe2", "space_group": "R-3m", "lattice_lengths_A": [4.111, 4.111, 23.668], "face": "(10-14)", "cells_in_the_ending": 1, "outer_planes_before_relaxing": "RbLuSe, Se at 0.5 Å", "on_the_relaxed_bare_face": "each element's outermost atom lies at a depth of 0.0 Å for Rb, 0.0 Å for Se and 0.6 Å for Lu", "hse06_gap_eV": 2.65, "r2scan_rvv10_gap_without_spin_orbit_coupling_eV": 2.34, "spin_orbit_coupling_included": true, "bare_ionisation_energy_eV": 4.75, "bare_electron_affinity_eV": 2.1}, "film": {"formula": "TiN", "space_group": "Fm-3m", "lattice_lengths_A": [4.233, 4.233, 4.233], "face": "(100)", "cells_in_the_ending": 1, "outer_planes_before_relaxing": "TiN, TiN at 2.1 Å", "on_the_relaxed_bare_face": "each element's outermost atom lies at a depth of 0.0 Å for N and 0.1 Å for Ti", "note": "The lattice lengths are the unstrained crystal's, and the bare levels the strained film's.", "bare_work_function_eV": 2.89}, "fit": "12 cells of TiN(100) on 3 of RbLuSe₂(10-14), with [011] along [20-2-1], in 113.6 Å² and 216 atoms; the film is strained by +3.0% and +2.5% in the plane and −0.9% along its normal", "values": {"electron_barrier_eV": 0.79, "hole_barrier_eV": 1.87, "work_of_separation_J_per_m2": 0.74, "shortest_distance_across_A": 2.35, "interface_dipole_eV": 0.0}, "standard_errors": {}, "definitions": {"electron_barrier_eV": "The substrate's conduction edge less the Fermi level.", "hole_barrier_eV": "The Fermi level less the substrate's valence edge.", "work_of_separation_J_per_m2": "The energy to part the interface into two relaxed slabs, with the film still strained.", "shortest_distance_across_A": "The shortest distance between an atom of the substrate and one of the film.", "interface_dipole_eV": "How far joining raises the film's levels against the substrate's, from where a common vacuum level puts them."}, "search": ["the learned potential PET-MAD, with D3's dispersion, relaxed 32 placings, and has a work of separation of 0.82 J/m² for this one", "RbLuSe₂ ends, before relaxing and in one cell of its face, in RbLuSe, Se at 0.5 Å", "TiN ends, before relaxing and in one cell of its face, in TiN, TiN at 2.1 Å"], "other_endings": [], "bonding": "shortest distance across 2.35 Å (N–Lu, the film's atom first); contacts within 1.17 times their covalent radii and 0.7 Å of both atoms' shortest: N–Lu 1.8 per nm² at 2.35 Å, Ti–Se 5.3 per nm² at 2.67–3.11 Å, Ti–Rb 4.4 per nm² at 3.09–3.67 Å, N–Rb 3.5 per nm² at 3.23–3.27 Å, Ti–Lu 1.8 per nm² at 3.46–3.50 Å", "structure": {"cell_A": [[0.0, 9.207, 0.0], [-12.333, 0.0, 0.0], [0.0, 0.0, 43.2]], "symbols": "Se Rb Lu Se Se Rb Lu Se Se Rb Lu Se Se Rb Lu Se Se Rb Lu Se Se Rb Lu Se Se Rb Lu Se Se Rb Lu Se Se Rb Lu Se Se Rb Lu Se Se Rb Lu Se Se Rb Lu Se Se Rb Lu Se Se Rb Lu Se Se Rb Lu Se Se Rb Lu Se Se Rb Lu Se Se Rb Lu Se Ti N Ti N Ti N Ti N Ti N Ti N Ti N Ti N Ti N Ti N Ti N Ti N Ti N Ti N Ti N Ti N Ti N Ti N Ti N Ti N Ti N Ti N Ti N Ti N Ti N Ti N Ti N Ti N Ti N Ti N Ti N Ti N Ti N Ti N Ti N Ti N Ti N Ti N Ti N Ti N Ti N Ti N Ti N Ti N Ti N Ti N Ti N Ti N Ti N Ti N Ti N Ti N Ti N Ti N Ti N Ti N Ti N Ti N Ti N Ti N Ti N Ti N Ti N Ti N Ti N Ti N Ti N Ti N Ti N Ti N Ti N Ti N", "substrate_atoms": 72, "positions_from_the_learned_potential_A": [[-4.11, 2.72, 7.22], [-6.16, 9.16, 7.2], [-6.17, 4.48, 7.74], [-4.11, 6.46, 7.69], [-6.17, 4.55, 10.43], [-4.11, 1.83, 10.48], [-4.11, 6.52, 10.51], [-6.17, 8.41, 10.73], [-4.11, 6.39, 13.36], [-6.17, 3.7, 13.59], [-6.17, 8.3, 13.59], [-4.11, 1.02, 13.82], [-6.17, 8.22, 16.41], [-4.11, 5.54, 16.64], [-4.11, 0.93, 16.64], [-6.17, 2.85, 16.87], [-4.12, 0.82, 19.46], [-6.16, 7.33, 19.59], [-6.17, 2.79, 19.69], [-4.13, 4.67, 19.91], [-6.16, 2.65, 22.58], [-8.18, 0.01, 22.65], [-8.12, 4.62, 22.84], [-6.16, 6.55, 22.75], [-12.33, 2.72, 7.22], [-2.05, 9.16, 7.2], [-2.06, 4.48, 7.74], [-12.33, 6.46, 7.69], [-2.05, 4.55, 10.43], [-12.33, 1.83, 10.48], [-0.0, 6.52, 10.51], [-2.06, 8.41, 10.73], [-0.0, 6.39, 13.36], [-2.06, 3.7, 13.59], [-2.06, 8.3, 13.59], [-0.0, 1.02, 13.82], [-2.06, 8.22, 16.41], [-0.0, 5.54, 16.64], [-0.0, 0.93, 16.64], [-2.06, 2.85, 16.87], [-12.33, 0.84, 19.49], [-2.08, 7.35, 19.64], [-2.11, 2.75, 19.71], [-12.33, 4.67, 19.87], [-2.1, 2.71, 22.59], [-4.15, 0.01, 22.65], [-4.2, 4.63, 22.85], [-2.14, 6.46, 22.84], [-8.22, 2.72, 7.22], [-10.27, 9.16, 7.2], [-10.28, 4.48, 7.74], [-8.22, 6.46, 7.69], [-10.28, 4.55, 10.43], [-8.22, 1.83, 10.48], [-8.22, 6.52, 10.51], [-10.28, 8.41, 10.73], [-8.22, 6.39, 13.36], [-10.28, 3.7, 13.59], [-10.28, 8.3, 13.59], [-8.22, 1.02, 13.82], [-10.28, 8.22, 16.41], [-8.22, 5.54, 16.64], [-8.22, 0.93, 16.64], [-10.28, 2.85, 16.87], [-8.21, 0.82, 19.46], [-10.25, 7.35, 19.65], [-10.23, 2.76, 19.71], [-8.2, 4.67, 19.91], [-10.23, 2.71, 22.59], [-0.0, 0.02, 22.66], [-12.33, 4.63, 22.59], [-10.19, 6.46, 22.84], [-10.78, 7.68, 35.85], [-12.32, 6.15, 36.0], [-12.32, 6.15, 33.87], [-10.78, 7.68, 33.89], [-10.78, 7.68, 31.81], [-12.32, 6.15, 31.78], [-12.33, 6.14, 29.71], [-10.78, 7.68, 29.75], [-10.76, 7.64, 27.68], [-12.32, 6.14, 27.65], [-12.33, 6.17, 25.7], [-10.83, 7.74, 25.61], [-7.7, 7.68, 35.85], [-9.24, 6.15, 36.0], [-9.24, 6.15, 33.87], [-7.7, 7.68, 33.89], [-7.7, 7.68, 31.81], [-9.24, 6.15, 31.78], [-9.22, 6.14, 29.68], [-7.69, 7.67, 29.71], [-7.7, 7.6, 27.59], [-9.24, 6.13, 27.58], [-9.36, 6.2, 25.54], [-7.73, 7.74, 25.5], [-4.61, 7.68, 35.85], [-6.15, 6.15, 36.0], [-6.16, 6.15, 33.87], [-4.61, 7.68, 33.89], [-4.62, 7.68, 31.81], [-6.16, 6.15, 31.78], [-6.16, 6.14, 29.65], [-4.62, 7.67, 29.71], [-4.62, 7.6, 27.59], [-6.16, 6.13, 27.51], [-6.16, 6.24, 25.42], [-4.58, 7.74, 25.5], [-1.53, 7.68, 35.85], [-3.07, 6.15, 36.0], [-3.07, 6.15, 33.87], [-1.53, 7.68, 33.89], [-1.53, 7.68, 31.81], [-3.07, 6.15, 31.78], [-3.1, 6.14, 29.68], [-1.54, 7.68, 29.75], [-1.56, 7.64, 27.68], [-3.08, 6.13, 27.58], [-2.96, 6.2, 25.54], [-1.49, 7.74, 25.61], [-10.78, 1.54, 35.85], [-12.32, 0.01, 36.0], [-12.32, 0.01, 33.87], [-10.78, 1.54, 33.89], [-10.78, 1.54, 31.81], [-12.32, 0.01, 31.78], [-12.33, 0.02, 29.74], [-10.77, 1.54, 29.75], [-10.76, 1.58, 27.68], [-12.32, 0.01, 27.71], [-12.32, 0.01, 25.8], [-10.81, 1.5, 25.58], [-7.7, 1.54, 35.85], [-9.24, 0.01, 36.0], [-9.24, 0.01, 33.87], [-7.7, 1.54, 33.89], [-7.7, 1.54, 31.81], [-9.24, 0.01, 31.78], [-9.23, 0.01, 29.71], [-7.69, 1.55, 29.71], [-7.69, 1.61, 27.59], [-9.23, 0.01, 27.66], [-9.26, 0.01, 25.74], [-7.73, 1.49, 25.48], [-4.61, 1.54, 35.85], [-6.15, 0.01, 36.0], [-6.16, 0.01, 33.87], [-4.61, 1.54, 33.89], [-4.62, 1.54, 31.81], [-6.16, 0.01, 31.78], [-6.16, 0.01, 29.69], [-4.62, 1.55, 29.71], [-4.63, 1.61, 27.59], [-6.16, 0.01, 27.62], [-6.16, 0.01, 25.69], [-4.59, 1.49, 25.48], [-1.53, 1.54, 35.85], [-3.07, 0.01, 36.0], [-3.07, 0.01, 33.87], [-1.53, 1.54, 33.89], [-1.53, 1.54, 31.81], [-3.07, 0.01, 31.78], [-3.09, 0.01, 29.71], [-1.54, 1.54, 29.75], [-1.56, 1.58, 27.68], [-3.09, 0.01, 27.66], [-3.06, 0.01, 25.74], [-1.5, 1.5, 25.58], [-10.78, 4.61, 35.85], [-12.32, 3.08, 36.0], [-12.32, 3.08, 33.87], [-10.78, 4.61, 33.89], [-10.78, 4.61, 31.81], [-12.32, 3.08, 31.78], [-12.32, 3.07, 29.71], [-10.77, 4.61, 29.72], [-10.75, 4.61, 27.62], [-12.32, 3.08, 27.65], [-12.32, 3.06, 25.7], [-10.85, 4.6, 25.53], [-7.7, 4.61, 35.85], [-9.24, 3.08, 36.0], [-9.24, 3.08, 33.87], [-7.7, 4.61, 33.89], [-7.7, 4.61, 31.81], [-9.24, 3.08, 31.78], [-9.23, 3.08, 29.68], [-7.69, 4.61, 29.66], [-7.69, 4.62, 27.45], [-9.23, 3.09, 27.58], [-9.34, 3.03, 25.57], [-7.79, 4.6, 25.24], [-4.61, 4.61, 35.85], [-6.15, 3.08, 36.0], [-6.16, 3.08, 33.87], [-4.61, 4.61, 33.89], [-4.62, 4.61, 31.81], [-6.16, 3.08, 31.78], [-6.16, 3.08, 29.65], [-4.63, 4.61, 29.66], [-4.63, 4.62, 27.45], [-6.16, 3.1, 27.51], [-6.16, 2.98, 25.45], [-4.53, 4.6, 25.24], [-1.53, 4.61, 35.85], [-3.07, 3.08, 36.0], [-3.07, 3.08, 33.87], [-1.53, 4.61, 33.89], [-1.53, 4.61, 31.81], [-3.07, 3.08, 31.78], [-3.09, 3.08, 29.68], [-1.54, 4.61, 29.72], [-1.57, 4.61, 27.62], [-3.08, 3.09, 27.58], [-2.97, 3.03, 25.57], [-1.46, 4.6, 25.53]], "relaxed_positions_A": [[-4.11, 2.72, 7.22], [-6.16, 9.16, 7.2], [-6.17, 4.48, 7.74], [-4.11, 6.46, 7.69], [-6.17, 4.55, 10.43], [-4.11, 1.83, 10.48], [-4.11, 6.52, 10.51], [-6.17, 8.41, 10.73], [-4.11, 6.39, 13.36], [-6.17, 3.7, 13.59], [-6.17, 8.3, 13.59], [-4.11, 1.02, 13.82], [-6.17, 8.22, 16.41], [-4.11, 5.54, 16.64], [-4.11, 0.93, 16.64], [-6.17, 2.85, 16.87], [-4.13, 0.85, 19.45], [-6.17, 7.33, 19.61], [-6.17, 2.81, 19.69], [-4.13, 4.66, 19.92], [-6.16, 2.67, 22.58], [-8.21, 0.04, 22.63], [-8.11, 4.64, 22.9], [-6.16, 6.56, 22.76], [-12.33, 2.72, 7.22], [-2.05, 9.16, 7.2], [-2.06, 4.48, 7.74], [-12.33, 6.46, 7.69], [-2.05, 4.55, 10.43], [-12.33, 1.83, 10.48], [-0.0, 6.52, 10.51], [-2.06, 8.41, 10.73], [0.0, 6.39, 13.36], [-2.06, 3.7, 13.59], [-2.06, 8.3, 13.59], [0.0, 1.02, 13.82], [-2.06, 8.22, 16.41], [0.0, 5.54, 16.64], [0.0, 0.93, 16.64], [-2.06, 2.85, 16.87], [-12.33, 0.87, 19.47], [-2.09, 7.36, 19.65], [-2.11, 2.77, 19.7], [-12.33, 4.66, 19.87], [-2.09, 2.75, 22.59], [-4.12, 0.04, 22.63], [-4.21, 4.64, 22.9], [-2.12, 6.46, 22.85], [-8.22, 2.72, 7.22], [-10.27, 9.16, 7.2], [-10.28, 4.48, 7.74], [-8.22, 6.46, 7.69], [-10.28, 4.55, 10.43], [-8.22, 1.83, 10.48], [-8.22, 6.52, 10.51], [-10.28, 8.41, 10.73], [-8.22, 6.39, 13.36], [-10.28, 3.7, 13.59], [-10.28, 8.3, 13.59], [-8.22, 1.02, 13.82], [-10.28, 8.22, 16.41], [-8.22, 5.54, 16.64], [-8.22, 0.93, 16.64], [-10.28, 2.85, 16.87], [-8.21, 0.85, 19.45], [-10.25, 7.36, 19.65], [-10.22, 2.77, 19.7], [-8.2, 4.66, 19.93], [-10.24, 2.75, 22.59], [0.0, 0.06, 22.67], [-12.34, 4.65, 22.56], [-10.21, 6.46, 22.85], [-10.78, 7.67, 35.83], [-12.32, 6.14, 35.98], [-12.32, 6.14, 33.85], [-10.78, 7.68, 33.87], [-10.78, 7.68, 31.79], [-12.32, 6.14, 31.77], [-12.32, 6.13, 29.69], [-10.78, 7.68, 29.74], [-10.77, 7.66, 27.67], [-12.32, 6.13, 27.62], [-12.32, 6.17, 25.66], [-10.83, 7.74, 25.6], [-7.7, 7.67, 35.83], [-9.24, 6.14, 35.98], [-9.24, 6.14, 33.85], [-7.7, 7.68, 33.87], [-7.7, 7.68, 31.79], [-9.24, 6.14, 31.77], [-9.22, 6.12, 29.66], [-7.69, 7.67, 29.7], [-7.71, 7.6, 27.6], [-9.24, 6.13, 27.57], [-9.38, 6.2, 25.53], [-7.73, 7.72, 25.49], [-4.61, 7.67, 35.83], [-6.15, 6.14, 35.98], [-6.16, 6.14, 33.85], [-4.61, 7.68, 33.87], [-4.62, 7.68, 31.79], [-6.16, 6.14, 31.77], [-6.16, 6.12, 29.64], [-4.62, 7.67, 29.7], [-4.61, 7.6, 27.6], [-6.16, 6.13, 27.5], [-6.16, 6.31, 25.43], [-4.58, 7.72, 25.49], [-1.53, 7.67, 35.83], [-3.07, 6.14, 35.98], [-3.07, 6.14, 33.85], [-1.53, 7.68, 33.87], [-1.53, 7.68, 31.79], [-3.07, 6.14, 31.77], [-3.09, 6.12, 29.66], [-1.54, 7.68, 29.74], [-1.54, 7.66, 27.67], [-3.07, 6.13, 27.57], [-2.94, 6.2, 25.53], [-1.49, 7.74, 25.6], [-10.78, 1.54, 35.83], [-12.32, 0.0, 35.98], [-12.32, 0.0, 33.85], [-10.78, 1.54, 33.87], [-10.78, 1.54, 31.79], [-12.32, 0.0, 31.77], [-12.32, 0.01, 29.71], [-10.78, 1.54, 29.73], [-10.78, 1.55, 27.67], [-12.32, 0.0, 27.68], [-12.32, 0.0, 25.76], [-10.81, 1.5, 25.56], [-7.7, 1.54, 35.83], [-9.24, 0.0, 35.98], [-9.24, 0.0, 33.85], [-7.7, 1.54, 33.87], [-7.7, 1.54, 31.79], [-9.24, 0.0, 31.77], [-9.22, 0.01, 29.69], [-7.69, 1.54, 29.7], [-7.71, 1.6, 27.59], [-9.23, 0.0, 27.64], [-9.24, 0.0, 25.71], [-7.73, 1.5, 25.47], [-4.61, 1.54, 35.83], [-6.15, 0.0, 35.98], [-6.16, 0.0, 33.85], [-4.61, 1.54, 33.87], [-4.62, 1.54, 31.79], [-6.16, 0.0, 31.77], [-6.16, 0.01, 29.67], [-4.62, 1.54, 29.7], [-4.61, 1.6, 27.59], [-6.16, 0.0, 27.6], [-6.16, 0.0, 25.67], [-4.59, 1.5, 25.47], [-1.53, 1.54, 35.83], [-3.07, 0.0, 35.98], [-3.07, 0.0, 33.85], [-1.53, 1.54, 33.87], [-1.53, 1.54, 31.79], [-3.07, 0.0, 31.77], [-3.1, 0.01, 29.69], [-1.54, 1.54, 29.73], [-1.54, 1.55, 27.67], [-3.09, 0.0, 27.63], [-3.08, 0.0, 25.71], [-1.5, 1.5, 25.56], [-10.78, 4.61, 35.83], [-12.32, 3.07, 35.98], [-12.32, 3.07, 33.85], [-10.78, 4.61, 33.87], [-10.78, 4.61, 31.79], [-12.32, 3.07, 31.77], [-12.32, 3.08, 29.69], [-10.78, 4.61, 29.71], [-10.75, 4.61, 27.61], [-12.32, 3.08, 27.62], [-12.32, 3.05, 25.67], [-10.85, 4.59, 25.52], [-7.7, 4.61, 35.83], [-9.24, 3.07, 35.98], [-9.24, 3.07, 33.85], [-7.7, 4.61, 33.87], [-7.7, 4.61, 31.79], [-9.24, 3.07, 31.77], [-9.22, 3.08, 29.66], [-7.69, 4.61, 29.65], [-7.69, 4.62, 27.46], [-9.24, 3.08, 27.56], [-9.36, 3.01, 25.56], [-7.8, 4.6, 25.23], [-4.61, 4.61, 35.83], [-6.15, 3.07, 35.98], [-6.16, 3.07, 33.85], [-4.61, 4.61, 33.87], [-4.62, 4.61, 31.79], [-6.16, 3.07, 31.77], [-6.16, 3.09, 29.63], [-4.63, 4.61, 29.65], [-4.62, 4.62, 27.46], [-6.16, 3.09, 27.49], [-6.16, 2.91, 25.44], [-4.52, 4.6, 25.23], [-1.53, 4.61, 35.83], [-3.07, 3.07, 35.98], [-3.07, 3.07, 33.85], [-1.53, 4.61, 33.87], [-1.53, 4.61, 31.79], [-3.07, 3.07, 31.77], [-3.09, 3.08, 29.66], [-1.54, 4.61, 29.71], [-1.57, 4.61, 27.61], [-3.08, 3.08, 27.56], [-2.95, 3.01, 25.55], [-1.47, 4.59, 25.51]], "largest_force_eV_per_A": 0.069}, "run_times": ["structure search with the learned potential PET-MAD and D3 (216 atoms): 213 s on 16 vCPUs (AMD EPYC).", "r²SCAN+rVV10 potentials and edges of a bulk crystal in our DFT code (4 atoms): 6 s on 16 vCPUs (AMD EPYC).", "HSE06 band edges of a bulk crystal in our DFT code (4 atoms): 39 s on 16 vCPUs (AMD EPYC).", "r²SCAN+rVV10 relaxation of a slab in our DFT code, 3 runs (72 to 216 atoms): 304 to 6,172 s each on 16 vCPUs (Intel Xeon).", "r²SCAN+rVV10 single point of a slab in our DFT code (216 atoms): 2,020 s on 60 vCPUs (AMD EPYC).", "r²SCAN+rVV10 single point of a slab in our DFT code (72 atoms): 377 s on 16 vCPUs (AMD EPYC).", "r²SCAN+rVV10 relaxation of a slab in our DFT code (144 atoms): 87 s on 16 vCPUs (AMD EPYC).", "r²SCAN+rVV10 single point of a slab in our DFT code (144 atoms): 164 s on 16 vCPUs (AMD EPYC)."]}